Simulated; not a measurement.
{"formula": "Ca2RhRuO6", "space_group": "P2_1/c", "property": "orbital make-up of the electronic states", "method": {"name": "r²SCAN, with Löwdin's projections of the states", "program": "our DFT code", "known_error": "In our tests on 61 crystals, our DFT code and VASP agreed within 0.05 eV on a centre and 1 point on a share nine times in ten, but another choice of orbitals often changes a share by 10 to 60% of itself, and typically moves a centre by 0.1 eV, or by 0.3 for an early metal's d and 0.7 for a metal's p."}, "notes": ["Our DFT code projects the states on free atoms' orbitals, made orthogonal by Löwdin's method, and our own script averages over energy, so counts and shares are approximate.", "A shell's centre is the mean energy of the middle 80% of its filled states, over all its element's atoms, and its marks are the means around their 10% and 90% points. Its count includes its share of the bonds, so a formally empty shell has one too.", "What a shell has below the lowest energy that is counted, as in the 2s bands of N, O and F, is left out, so its count can be short.", "Energies are from the valence-band top, and states are counted down to −12 eV. A shell may have gaps between its marks, so its centre is a mean and needn't be a level. Weight in a distant band can pull a mark far out, and the centre too.", "The shares of the highest filled and the lowest empty state are means over any states that are degenerate with them. Those within 0.3 eV can differ, since a flatter band nearby can outweigh that state.", "The rest of the states lies in shells that aren't named, such as most elements' outer s, or in no orbital, as between the atoms. Most metals' empty p shells aren't projected on, so their neighbours' counts and shares take in part of that weight.", "The empty d shell of Ca is projected on for the shares, and not for the counts.", "The d shell of Ca is wide enough to take in part of the neighbours' states, so its weight in the filled states can be too high.", "The remaining notes are on the crystal's structure and ground state.", "r²SCAN can choose the wrong magnetic order, or give one to a crystal that really has none."], "caution": "The crystal's structure or ground state is in some doubt; see the notes after the results.", "structure": {"cell": {"a": 5.335, "b": 5.548, "c": 9.29, "beta": 124.59}, "sites": [["Ca", "4e", 0.2317, 0.0624, 0.7487], ["Rh", "2a", 0, 0, 0], ["Ru", "2d", 0.5, 0, 0.5], ["O", "4e", 0.151, 0.1944, 0.4515], ["O", "4e", 0.2571, 0.706, 0.448], ["O", "4e", 0.354, 0.0282, 0.2541]], "relaxed_in": "r²SCAN", "starting_structure": "a guess, made by putting other elements into another crystal's structure, and relaxing or resizing it with learned potentials"}, "values": {"filled_shells": {"Rh 4d": {"electrons_per_atom": 7.2, "centre_eV": -2.75, "lower_mark_eV": -6.2, "upper_mark_eV": -0.3}, "Ru 4d": {"electrons_per_atom": 5.7, "centre_eV": -4.5, "lower_mark_eV": -6.9, "upper_mark_eV": -0.7}, "O 2p": {"electrons_per_atom": 5.0, "centre_eV": -3.69, "lower_mark_eV": -6.3, "upper_mark_eV": -1.2}}, "shares_within_0.3_eV_of_the_valence_band_top_percent": {"Rh 4d": 46, "O 2p": 41, "Ru 4d": 10, "Ca 3d": 2, "the rest": 2}, "shares_within_0.3_eV_of_the_conduction_band_bottom_percent": {"Ru 4d": 43, "Rh 4d": 28, "O 2p": 21, "Ca 3d": 2, "the rest": 6}, "shares_of_the_highest_filled_state_percent": {"O 2p": 39, "Rh 4d": 36, "Ru 4d": 20, "Ca 3d": 1, "the rest": 4}, "shares_of_the_lowest_empty_state_percent": {"Ru 4d": 45, "Rh 4d": 31, "O 2p": 15, "Ca 3d": 1, "the rest": 7}, "other_spins_edge_below_the_valence_band_top_eV": 0.01, "other_spins_edge_above_the_conduction_band_bottom_eV": 1.1, "top_and_bottom_have_opposite_spins": true}, "ground_state": {"method": "r²SCAN", "program": "our DFT code", "energy_above_hull_meV_per_atom": 0, "magnetic_order": "ferromagnetic"}, "notes_on_the_results": {"notes": ["The remaining notes are on the crystal's structure and ground state.", "Without a U, the gap in r²SCAN of a compound with moments on an open d shell can be several times too narrow.", "The ground state leaves out spin–orbit coupling, which is strong on Ru, and can change or remove the moments, and with them the order and any gap."]}, "run_times": {"this_property": ["Our DFT code, r²SCAN single point with density of states, 2 runs (20 atoms, 144 k-points, 880-point k-mesh for the density of states, spin-polarised): 93 to 96 s each on 16 vCPUs (AMD EPYC).", "Of these, the runs added for the analysis of the shells (methods run: r²SCAN) used 26 vCPU-minutes.", "Of these, the runs added for the analysis of the band edges (methods run: r²SCAN) used 25 vCPU-minutes.", "A calculation may also rest on runs that weren't added for it."]}}